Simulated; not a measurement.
{"formula": "Ag2MgF8", "space_group": "P2_1/c", "property": "Bader charges", "method": {"name": "r²SCAN, with Bader's analysis of the density", "program": "our DFT code", "known_error": "In our tests on over 100 crystals, our DFT code's and VASP's mean charges of an element differed by 0.01 e in the median, and by about 0.3 e at most, in perchlorates, where our DFT code's match a calculation with all the electrons."}, "notes": ["Sites are numbered by element in the order of the structure's list, and are given only where an element's atoms differ by 0.05 e or more.", "A Bader charge is not an oxidation state: in a salt it's usually smaller, and in an alloy it also counts how the atoms share the space.", "Our own script averages the atoms' charges, and gives any maximum of the density on a bond between two like atoms of a non-metal or metalloid to those atoms.", "The remaining notes are on the crystal's structure and ground state.", "In our tests on oxides and fluorides of Cu or Ag that is beyond divalent, the gap in r²SCAN was typically 45 to 65% narrower than HSE06's, which may itself be too wide."], "structure": {"cell": {"a": 5.47, "b": 5.186, "c": 10.903, "beta": 108.99}, "sites": [["Ag", "4e", 0.3609, 0.2227, 0.3263], ["Mg", "2a", 0, 0, 0], ["F", "4e", 0.0601, 0.1381, 0.1795], ["F", "4e", 0.1585, 0.2013, 0.4425], ["F", "4e", 0.3334, 0.6908, 0.5306], ["F", "4e", 0.4389, 0.7305, 0.2871]], "relaxed_in": "r²SCAN", "starting_structure": "a guess, made by putting other elements into another crystal's structure, and relaxing or resizing it with learned potentials"}, "values": {"mean_charges_e": {"Ag": 1.57, "Mg": 1.8, "F": -0.62}, "charges_of_unlike_sites_e": {"F1": -0.64, "F2": -0.64, "F3": -0.64, "F4": -0.56}, "mean_basin_volumes_Å3": {"Ag": 14.1, "Mg": 4.6, "F": 14.2}}, "ground_state": {"method": "r²SCAN", "program": "our DFT code", "energy_above_hull_meV_per_atom": 0, "magnetic_order": "none"}, "run_times": {"this_property": ["Our DFT code, r²SCAN single point with Bader charges (22 atoms, 140 k-points): 11 s on 16 vCPUs (AMD EPYC)."]}}